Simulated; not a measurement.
{"formula": "Hf3Au4Si2", "space_group": "P-62m", "property": "orbital make-up of the electronic states", "method": {"name": "r²SCAN, with Löwdin's projections of the states", "program": "our DFT code", "known_error": "In our tests on 61 crystals, our DFT code and VASP agreed within 0.05 eV on a centre and 1 point on a share nine times in ten, but another choice of orbitals often changes a share by 10 to 60% of itself, and typically moves a centre by 0.1 eV, or by 0.3 for an early metal's d and 0.7 for a metal's p."}, "notes": ["Our DFT code projects the states on free atoms' orbitals, made orthogonal by Löwdin's method, and our own script averages over energy, so counts and shares are approximate.", "A shell's centre is the mean energy of the middle 80% of its filled states, over all its element's atoms, and its marks are the means around their 10% and 90% points. Its count includes its share of the bonds, so a formally empty shell has one too.", "Energies are from the Fermi level, and states are counted down to −12 eV, or −17 for Hf 5d and Si 3p. A shell may have gaps between its marks, so its centre is a mean and needn't be a level. Weight in a distant band can pull a mark far out, and the centre too.", "Densities of states are of both spins, and are converged to about 5%, except beside narrow peaks and in dips. Those at the Fermi level are averaged over about 0.1 eV, so beside a steep edge they take in its tail.", "The rest of the states lies in shells that aren't named, such as most elements' outer s, or in no orbital, as between the atoms. Most metals' empty p shells aren't projected on, so their neighbours' counts and shares take in part of that weight.", "These states are calculated without spin–orbit coupling, which would split Au 5d and Hf 5d."], "structure": {"cell": {"a": 6.73, "c": 4.066}, "sites": [["Hf", "3f", 0.4132, 0, 0], ["Au", "1a", 0, 0, 0], ["Au", "3g", 0.7217, 0, 0.5], ["Si", "2d", "1/3", "2/3", 0.5]], "relaxed_in": "r²SCAN", "starting_structure": "a guess, made by putting other elements into another crystal's structure, and relaxing or resizing it with learned potentials"}, "values": {"filled_shells": {"Hf 5d": {"electrons_per_atom": 3.2, "centre_eV": -2.97, "lower_mark_eV": -7.5, "upper_mark_eV": -0.5}, "Au 5d": {"electrons_per_atom": 9.5, "centre_eV": -5.82, "lower_mark_eV": -7.3, "upper_mark_eV": -3.6}, "Si 3p": {"electrons_per_atom": 3.2, "centre_eV": -4.23, "lower_mark_eV": -7.4, "upper_mark_eV": -1.4}}, "states_at_the_fermi_level_per_eV_per_atom": 0.33, "mean_states_per_eV_per_atom_in_ranges_from_the_fermi_level": {"−1.5 to 0 eV": 0.41, "−0.3 to 0 eV": 0.29, "0 to 0.3 eV": 0.31, "0 to 1.5 eV": 0.54}, "shares_at_the_fermi_level_percent": {"Hf 5d": 66, "Au 5d": 12, "Si 3p": 6, "the rest": 16}, "states_at_the_fermi_level_per_eV_per_atom_of_its_element": {"Hf 5d": 0.65, "Au 5d": 0.091, "Si 3p": 0.096}}, "ground_state": {"method": "r²SCAN", "program": "our DFT code", "energy_above_hull_meV_per_atom": 52, "magnetic_order": "none"}, "notes_on_the_results": {"notes": ["Within 1.5 eV of the Fermi level the density of states, per eV and atom and averaged over about 0.1 eV, is highest (0.96) at +1.30 eV. Within 1.5 eV of the Fermi level it is lowest (0.26) at −0.25 eV."]}, "run_times": {"this_property": ["Our DFT code, r²SCAN single point with density of states (9 atoms, 324 k-points, 1,936-point k-mesh for the density of states): 90 s on 4 vCPUs (AMD EPYC)."]}}